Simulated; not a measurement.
{"series": "Adsorption of NHx on bare NiSi(010), in the setting Pnma, whose b is the shortest axis", "what_changes": "the number of H", "about": "These values are gathered from the members' own records, and the series may have further members that aren't given here. A pair of members is compared in the methods that have both. The methods disagree on it if two put it in opposite orders, each by more than any stated margin, and it's otherwise too close to tell if one is within that margin. Signs are counted likewise. A percentage is null where the mean size is within the margin. Agreement between methods doesn't show that they're right.", "quantities": [{"quantity": "adsorption energy, in eV", "methods_and_checks": ["Plane-wave PAW DFT, with one adsorbate in a periodic slab's cell. A learned potential proposed the poses, r²SCAN+rVV10 relaxed the best, and the other functionals took its lowest structure, which they relaxed again on metals and left as it was elsewhere, so another form may be lower in them. Each value is for the lowest structure found in which the adsorbate stays whole, counted from the clean slab and the free adsorbate, and is negative for binding. A member that reacted in every start, or in effect in its lowest structure, is missing. Reactions weren't searched for and no barrier was calculated, so a member with no remark on a lower product may be only metastable too. Members can also differ in their cell, as each one's coverage shows, and unlike surfaces in their slab's thickness and in how fully they're ended."], "members": [{"member": "N", "note": "0.9 per nm²; N bonded to the surface's Si at 1.73 Å; counted from a metastable form of the clean slab; its class is unchecked against measurements", "r²SCAN+rVV10": -5.95, "rev-vdW-DF2": -6.22, "vdW-DF2": -5.8, "RPBE": -5.46}, {"member": "NH2", "note": "0.9 per nm²; N bonded to the surface's Si at 1.71 Å; counted from a metastable form of the clean slab; its class is unchecked against measurements; its own record has a doubt", "r²SCAN+rVV10": -3.59, "rev-vdW-DF2": -3.56, "vdW-DF2": -3.07, "RPBE": -3.12}, {"member": "NH3", "note": "0.9 per nm²; N bonded to the surface's Si at 1.95 Å; counted from a metastable form of the clean slab; its class is unchecked against measurements", "r²SCAN+rVV10": -1.31, "rev-vdW-DF2": -1.13, "vdW-DF2": -0.74, "RPBE": -0.7}], "agreement": {"margin": 0.05, "all methods": {"on_each_member's_sign": {"agree": 3, "disagree": 0}, "on_each_pair's_order": {"agree": 3, "disagree": 0}}, "rev-vdW-DF2 against r²SCAN+rVV10": {"on_each_member's_sign": {"agree": 3, "disagree": 0}, "on_each_pair's_order": {"agree": 3, "disagree": 0}, "mean_difference": -0.02, "mean_absolute_difference_as_percent_of_the_mean_size": 4.4, "mean_absolute_difference_in_changes_between_members_as_percent_of_their_mean_size": 9.7}, "vdW-DF2 against r²SCAN+rVV10": {"on_each_member's_sign": {"agree": 3, "disagree": 0}, "on_each_pair's_order": {"agree": 3, "disagree": 0}, "mean_difference": 0.413, "mean_absolute_difference_as_percent_of_the_mean_size": 11.4, "mean_absolute_difference_in_changes_between_members_as_percent_of_their_mean_size": 9.1}, "RPBE against r²SCAN+rVV10": {"on_each_member's_sign": {"agree": 3, "disagree": 0}, "on_each_pair's_order": {"agree": 3, "disagree": 0}, "mean_difference": 0.523, "mean_absolute_difference_as_percent_of_the_mean_size": 14.5, "mean_absolute_difference_in_changes_between_members_as_percent_of_their_mean_size": 3.0}}}]}